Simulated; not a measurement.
{"formula": "AuGeP", "space_group": "C2", "property": "Seebeck coefficient against doping and temperature", "of": {"carriers": "holes"}, "method": {"name": "Boltzmann equation at a constant relaxation time, on HSE06's bands with spin–orbit coupling, as our own script fitted them to its levels and r²SCAN's", "program": "The DFT code and BoltzTraP2 26.3.1", "known_error": "In our tests on 16 doped crystals with gaps under 1 eV in r²SCAN, it missed 66 measured coefficients by 20 μV/K in the median, and nine in ten by under 70."}, "notes": ["BoltzTraP2 interpolated the bands from 627 k-points that symmetry leaves distinct, and misses further points near the edges by about 1 meV.", "Each mass is that of one parabolic band with as many holes and the same conductivity or Seebeck coefficient. Those are of the holes alone, and count the undoped crystal's own among them.", "The values without an axis are for grains of all orientations side by side. In so low a symmetry the axes are the conductivity's principal ones, which are found anew at each doping and temperature.", "While one sign of carrier conducts, the coefficient depends on how the relaxation time changes with energy, and not on its length. The second set of values has scattering in proportion to the density of states, which in doped crystals missed measurements by more, nearly always falling short, and sometimes had the wrong sign.", "Doping only moves the Fermi level in the static crystal's bands, which is crude at 10²¹ per cm³. Phonon drag and polarons are left out, and whether the crystal can be so doped or so heated isn't calculated."], "caution": "Some of these results are doubtful; see the notes after them.", "structure": {"cell": {"a": 7.347, "b": 6.091, "c": 6.162, "beta": 119.51}, "sites": [["Au", "4c", 0.2456, 0, 0.2577], ["Ge", "4c", 0.1901, 0.381, 0.0845], ["P", "4c", 0.1723, 0.1295, 0.579]], "relaxed_in": "r²SCAN", "starting_structure": "a guess, made by putting other elements into another crystal's structure, and relaxing or resizing it with learned potentials"}, "values": {"net_doping_per_cm3": [1e+18, 1e+19, 1e+20, 1e+21], "seebeck_coefficient_microvolt_per_K": {"300 K": [442, 254, 120, 44], "600 K": [562, 382, 207, 84], "900 K": [192, 426, 268, 116]}, "seebeck_coefficient_with_scattering_by_density_of_states_microvolt_per_K": {"300 K": [349, 170, 41, 2], "600 K": [434, 274, 110, 22], "900 K": [-41, 288, 165, 44]}, "seebeck_coefficient_by_axis_microvolt_per_K": {"best conducting": {"300 K": [436, 246, 108, 37], "600 K": [549, 365, 191, 75], "900 K": [228, 415, 252, 108]}, "second": {"300 K": [464, 277, 144, 50], "600 K": [603, 413, 232, 91], "900 K": [418, 468, 289, 124]}, "third": {"300 K": [451, 274, 154, 59], "600 K": [536, 424, 244, 102], "900 K": [-179, 375, 302, 134]}}, "conductivity_over_relaxation_time_1e18_per_ohm_m_s": {"300 K": [0.12, 1.2, 11, 81], "600 K": [0.11, 1.0, 9.8, 77], "900 K": [0.31, 0.96, 8.8, 72]}, "conductivity_over_relaxation_time_by_axis_1e18_per_ohm_m_s": {"best conducting": {"300 K": [0.26, 2.6, 21, 130], "600 K": [0.21, 2.1, 19, 120], "900 K": [0.54, 1.8, 16, 120]}, "second": {"300 K": [0.071, 0.71, 7.9, 84], "600 K": [0.08, 0.79, 8.2, 80], "900 K": [0.21, 0.83, 8.0, 75]}, "third": {"300 K": [0.02, 0.2, 2.3, 28], "600 K": [0.025, 0.23, 2.5, 27], "900 K": [0.18, 0.28, 2.5, 26]}}, "undoped_seebeck_coefficient_microvolt_per_K": {"300 K": 60, "600 K": 61, "900 K": 56}, "undoped_seebeck_coefficient_with_scattering_by_density_of_states_microvolt_per_K": {"300 K": -406, "600 K": -229, "900 K": -137}, "undoped_seebeck_coefficient_by_axis_microvolt_per_K": {"best conducting": {"300 K": 284, "600 K": 143, "900 K": 93}, "second": {"300 K": -790, "600 K": -406, "900 K": -265}, "third": {"300 K": 473, "600 K": 437, "900 K": 329}}, "undoped_conductivity_over_relaxation_time_1e18_per_ohm_m_s": {"300 K": 2.3e-05, "600 K": 0.021, "900 K": 0.3}, "undoped_conductivity_over_relaxation_time_by_axis_1e18_per_ohm_m_s": {"best conducting": {"300 K": 4.3e-05, "600 K": 0.037, "900 K": 0.5}, "second": {"300 K": 1.6e-05, "600 K": 0.015, "900 K": 0.21}, "third": {"300 K": 1e-05, "600 K": 0.011, "900 K": 0.18}}, "undoped_carriers_of_each_sign_per_cm3": {"300 K": 100000000000000.0, "600 K": 1e+17, "900 K": 1.7e+18}, "fermi_level_below_the_valence_band_top_eV": {"300 K": [-0.06, 0.01, 0.11, 0.32], "600 K": [-0.19, -0.07, 0.07, 0.3], "900 K": [-0.3, -0.18, 0.01, 0.28]}, "conductivity_mass_in_electron_masses": {"300 K": [0.24, 0.24, 0.27, 0.35], "600 K": [0.27, 0.27, 0.29, 0.36], "900 K": [0.31, 0.31, 0.32, 0.39]}, "seebeck_mass_in_electron_masses": {"300 K": [0.67, 0.7, 0.97, 1.5], "600 K": [0.96, 0.97, 1.1, 1.5], "900 K": [1.2, 1.2, 1.2, 1.4]}, "highest_power_factor_over_relaxation_time_1e10_W_per_m_K2_s": {"300 K": 17, "600 K": 56, "900 K": 99}, "doping_at_that_power_factor_per_cm3": {"300 K": 2e+20, "600 K": 6e+20, "900 K": 7e+20}, "seebeck_coefficient_at_that_power_factor_microvolt_per_K": {"300 K": 88, "600 K": 108, "900 K": 134}, "with_a_coefficient_of_at_least_100_microvolt_per_K": {"highest_power_factor_over_relaxation_time_1e10_W_per_m_K2_s": {"300 K": 17}, "doping_at_that_power_factor_per_cm3": {"300 K": 2e+20}, "seebeck_coefficient_at_that_power_factor_microvolt_per_K": {"300 K": 101}}, "gap_of_these_bands_eV": 0.57}, "ground_state": {"method": "r²SCAN", "program": "dft", "energy_above_hull_meV_per_atom": 35, "magnetic_order": "none"}, "notes_on_the_results": {"notes": ["The bands are r²SCAN's, corrected by a fit to HSE06's own levels at 62 k-points. Near the edges the fit misses a point that is left out of it by about 4 meV, on average.", "The bands have a gap of 0.57 eV, against a gap of 0.39 eV in r²SCAN with spin–orbit coupling. HSE06 was made self-consistent on a thin k-mesh, which can widen a narrow gap by about 0.05 eV.", "Within 0.3 eV of their top, the valence bands have maxima at a point near k = (0.38, 0, −0.39) (2 valleys, in one spin–orbit branch), at a point near k = (0.64, 0, −0.31) (2 valleys, in one spin–orbit branch, 0.02 eV lower), at a point near k = (0.49, 0.46, −0.46) (4 valleys, in one spin–orbit branch, 0.09 eV lower), at a point near k = (0.36, 0, −0.4) (2 valleys, in one spin–orbit branch, 0.10 eV lower) and further off at other points. Here k is in the reciprocal axes of the conventional cell. Valleys with a barrier of under 15 meV between them count as one. Where the coupling parts the spins, a valley that is named for a point may lie beside it.", "The undoped crystal's own electrons and holes change the coefficient by 10 μV/K or more up to 10¹⁸ per cm³ at 600 K and up to 10¹⁹ at 900 K, and the second set's often at heavier doping and lower temperature too. Those values hang on the gap, and on giving electrons and holes the same relaxation time.", "The undoped values hang on the gap, and the coefficient above all on the assumption that electrons and holes have the same relaxation time. At 300, 600 and 900 K the two sets disagree even in its sign, so the bands alone don't settle it. At 300 K they hold only for a perfect crystal, since a real one's defects can outnumber so few carriers. At 300 K the coefficient can be tens of μV/K off, since the sums count no state over 18 kT from the Fermi level.", "The highest power factor is sought among the dopings of 10¹⁷ to 10²¹ per cm³ that give the coefficient the carriers' own sign, and leave the Fermi level within 0.5 eV of the gap. At 300 K its coefficient is under 100 μV/K in size, so the carriers' own conduction of heat would leave a poor thermoelectric.", "The remaining notes are on the crystal's structure and ground state.", "The crystal lies 35 meV per atom above another structure of this formula, one from our own calculations in space group Cc.", "In r²SCAN, a gap as narrow as this crystal's is often half the real one, or less."]}, "run_times": {"this_property": ["r²SCAN+SOC single point with band energies, 8 runs (6 atoms, 144 k-points): from 13 s (bands at 31 k-points) to 46 s (bands at 150 k-points) on 16 vCPUs, summing to 3.5 min.", "Gaussian-process model of a hybrid's correction to the bands, 3 runs: 1 to 2 s each on 4 vCPUs (AMD EPYC), summing to 5 s.", "HSE06+SOC single point with band energies, 2 runs (6 atoms, 36 k-points, light settings): 1.7 min (bands at 20 k-points) and 2.0 min (bands at 28 k-points) on 16 vCPUs (Intel Xeon).", "BoltzTraP2, band interpolation and Boltzmann transport (6 atoms, 10 bands, 627 irreducible k-points): 10 s on 4 vCPUs (AMD EPYC).", "BoltzTraP2, band interpolation and search for valleys (6 atoms, 10 bands, 627 irreducible k-points): 7 s on 4 vCPUs (AMD EPYC).", "Together these used 1.9 vCPU-hours."]}}